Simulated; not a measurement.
{"series": "On the (100) face of a rock-salt oxide, SO₂Cl₂ hands one Cl to a metal atom, while the rest of it bonds to an O atom", "what_changes": "the compound", "about": "These values are gathered from the members' own records, and the series may have further members that aren't given here. A pair of members is compared in the methods that have both. The methods disagree on it if two put it in opposite orders, each by more than any stated margin, and it's otherwise too close to tell if one is within that margin. Signs are counted likewise. A percentage is null where the mean size is within the margin. Agreement between methods doesn't show that they're right.", "quantities": [{"quantity": "the reaction energy, in eV", "methods_and_checks": ["A model of a step in thermal atomic layer etching. Materials and reagents are varied systematically, so this pair needn't be a known or workable etch. A star marks what is bound to the surface. Each gas is the one written molecule, though some would condense or form dimers, as those of Al and Ga do strongly. Plane-wave PAW DFT on slabs in the DFT code, with no zero-point terms. A learned potential proposed the structures, r²SCAN+rVV10 converged them, and any other method is a single point on those. This sort of step hasn't been checked against measurements on surfaces. RPBE has no dispersion term, so can put a state that dispersion binds, as it does a large adsorbed molecule, far too high. The methods' agreement is therefore also counted without it. A search with twice the effort and another seed led DFT to a highest saddle or a product over 0.1 eV lower in 8 of 28 repeated cases (by up to 1.19 eV), and to another sort of outcome in 3. On bare oxides alone, it found a lower one in 4 of 7. Products in which the halogen has also taken the site of one of the surface's O weren't sought, so the series leave out the few that turned up. "], "members": [{"member": "CoO", "note": "O* + SO₂Cl₂ → O–SO₂Cl* + Cl*. In its product 3 of the slab's own bonds to O have also parted. HSE06-D3(BJ) is less sure here. Its own record lists a doubt.", "r²SCAN+rVV10": -2.2, "HSE06-D3(BJ)": -2.07, "rev-vdW-DF2": -2.29, "RPBE": -1.09}, {"member": "MgO", "note": "O* + SO₂Cl₂ → O–SO₂Cl* + Cl*. The ligand lands beside the reacting atom.", "r²SCAN+rVV10": -1.72, "HSE06-D3(BJ)": -2.04, "rev-vdW-DF2": -1.36, "RPBE": -0.49, "ωB97M-V": -1.75}], "agreement": {"margin": 0.03, "all methods but RPBE": {"on_each_member's_sign": {"agree": 2, "disagree": 0}, "on_each_pair's_order": {"agree": 0, "disagree": 0, "too_close_to_tell": 1}}, "all methods": {"on_each_member's_sign": {"agree": 2, "disagree": 0}, "on_each_pair's_order": {"agree": 0, "disagree": 0, "too_close_to_tell": 1}}, "HSE06-D3(BJ) against r²SCAN+rVV10": {"on_each_member's_sign": {"agree": 2, "disagree": 0}, "on_each_pair's_order": {"agree": 0, "disagree": 0, "too_close_to_tell": 1}, "mean_difference": -0.095, "mean_absolute_difference_as_percent_of_the_mean_size": 11.5, "mean_absolute_difference_in_changes_between_members_as_percent_of_their_mean_size": 93.8}, "rev-vdW-DF2 against r²SCAN+rVV10": {"on_each_member's_sign": {"agree": 2, "disagree": 0}, "on_each_pair's_order": {"agree": 1, "disagree": 0}, "mean_difference": 0.135, "mean_absolute_difference_as_percent_of_the_mean_size": 11.5, "mean_absolute_difference_in_changes_between_members_as_percent_of_their_mean_size": 93.7}, "RPBE against r²SCAN+rVV10": {"on_each_member's_sign": {"agree": 2, "disagree": 0}, "on_each_pair's_order": {"agree": 1, "disagree": 0}, "mean_difference": 1.17, "mean_absolute_difference_as_percent_of_the_mean_size": 59.7, "mean_absolute_difference_in_changes_between_members_as_percent_of_their_mean_size": 25.0}}}]}